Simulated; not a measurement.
{"material": "amorphous La₆₂Al₂₂Si₁₆ oxide", "family": "silicate, aluminate and oxynitride glasses", "design": {"Al": 22, "Mg": 0, "Sr": 0, "La": 62, "Y": 0, "Sc": 0, "Ta": 0, "Ti": 0, "nitrogen": 0}, "nominal_atomic_percent": {"La": 24.03, "Al": 8.53, "Si": 6.2, "O": 61.24}, "method": "One small cell of this glass, which a learned potential quenched from the melt. r²SCAN in the DFT code relaxed the atoms without spin, in a cell whose volume the potential had set, and HSE06 was run on the result. A gap lies between a cell's highest filled and lowest empty levels at Γ, so tail and defect states count. The formation energy is from the elements' crystals and O₂ and N₂ molecules, with no correction. The quench is many orders of magnitude faster than any real melt's, and the glass has no hydrogen or pores, so a deposited film may be denser or lighter. This composition may crystallise or unmix when it is really melted.", "check_against_measurements": "None of these values has been checked against measurements.", "atoms_in_the_cell": {"Al": 7, "La": 19, "O": 49, "Si": 5}, "shows_crystalline_order": false, "formation_energy_ev_per_atom": -3.465, "r2scan_gap_ev": 4.274, "hse06_gap_ev": 5.335, "relaxation": {"converged": true, "steps": 6, "energy_change_ev": -0.109, "largest_force_left_ev_per_angstrom": 0.051}, "structure_from_the_learned_potential": {"cubic_cell_side_angstrom": 10.692, "positions_angstrom": {"Al": [[4.638, 6.069, 3.361], [4.15, 9.768, 5.497], [5.874, 1.071, 3.513], [7.768, 3.002, 9.58], [10.057, 2.845, 4.305], [0.78, 0.463, 2.792], [9.761, 6.515, 5.568]], "La": [[10.126, 8.698, 1.301], [1.355, 5.593, 2.912], [3.451, 6.52, 6.15], [4.374, 3.103, 8.484], [8.932, 10.463, 8.654], [10.527, 3.513, 7.772], [5.436, 3.238, 1.287], [8.555, 1.527, 1.808], [3.427, 9.327, 2.489], [2.906, 2.683, 4.578], [1.904, 8.637, 9.195], [8.835, 6.557, 8.965], [4.651, 6.616, 0.139], [0.796, 9.057, 5.504], [1.841, 1.748, 0.164], [7.256, 8.406, 4.977], [6.946, 4.785, 6.329], [5.189, 0.044, 10.253], [8.205, 5.525, 2.286]], "O": [[1.871, 7.833, 7.161], [4.677, 4.708, 6.891], [2.341, 1.211, 2.678], [10.671, 0.527, 1.199], [4.529, 7.964, 8.823], [1.906, 2.384, 6.883], [0.804, 10.665, 7.614], [8.163, 0.207, 6.535], [10.366, 1.163, 3.898], [5.106, 10.323, 4.144], [5.569, 8.843, 1.142], [7.865, 8.331, 2.606], [3.119, 8.562, 4.793], [0.607, 6.754, 4.783], [8.313, 6.096, 4.635], [9.088, 3.492, 3.018], [6.542, 2.435, 6.355], [1.97, 3.731, 9.202], [5.495, 6.808, 4.697], [5.295, 9.05, 6.578], [6.223, 0.966, 1.786], [7.493, 1.165, 4.197], [2.961, 0.262, 5.993], [10.235, 6.535, 1.773], [5.764, 5.442, 2.185], [3.408, 5.05, 4.147], [7.747, 3.438, 0.617], [10.585, 5.128, 9.641], [0.957, 9.422, 3.042], [7.457, 7.198, 0.285], [9.702, 5.495, 6.964], [6.735, 9.458, 8.778], [8.055, 9.848, 0.522], [9.346, 8.185, 6.064], [6.817, 7.13, 7.489], [4.89, 4.564, 10.125], [7.82, 4.39, 8.517], [4.966, 2.544, 3.607], [6.359, 1.947, 9.454], [2.835, 9.843, 0.302], [9.071, 2.674, 5.8], [3.972, 1.97, 0.143], [0.837, 3.755, 4.428], [3.528, 6.981, 2.285], [9.255, 2.042, 9.243], [10.234, 8.565, 9.626], [3.132, 0.752, 8.621], [1.496, 4.13, 0.971], [2.233, 6.341, 10.216]], "Si": [[5.864, 8.369, 7.967], [1.413, 4.919, 10.219], [7.175, 8.595, 1.133], [7.785, 1.581, 5.778], [2.161, 0.839, 7.323]]}}, "structure_relaxed_by_dft": {"cubic_cell_side_angstrom": 10.692, "positions_angstrom": {"Al": [[4.619, 6.064, 3.323], [4.13, 9.757, 5.494], [5.861, 1.06, 3.535], [7.799, 3.009, 9.616], [10.057, 2.839, 4.351], [0.779, 0.477, 2.813], [9.75, 6.533, 5.532]], "La": [[10.138, 8.706, 1.295], [1.341, 5.582, 2.912], [3.456, 6.511, 6.125], [4.423, 3.09, 8.472], [8.91, 10.492, 8.699], [10.532, 3.539, 7.769], [5.399, 3.228, 1.318], [8.551, 1.549, 1.839], [3.417, 9.328, 2.484], [2.911, 2.667, 4.614], [1.909, 8.608, 9.184], [8.849, 6.586, 8.929], [4.669, 6.596, 0.117], [0.797, 9.083, 5.505], [1.836, 1.71, 0.158], [7.237, 8.381, 4.967], [6.954, 4.76, 6.304], [5.209, 0.034, 10.253], [8.213, 5.512, 2.234]], "O": [[1.872, 7.836, 7.145], [4.671, 4.708, 6.886], [2.339, 1.218, 2.683], [10.646, 0.552, 1.241], [4.52, 7.998, 8.821], [1.882, 2.351, 6.896], [0.846, 10.638, 7.686], [8.188, 0.241, 6.573], [10.399, 1.156, 3.964], [5.087, 10.309, 4.142], [5.574, 8.832, 1.117], [7.857, 8.362, 2.598], [3.103, 8.555, 4.778], [0.609, 6.781, 4.776], [8.296, 6.118, 4.599], [9.102, 3.49, 3.049], [6.494, 2.413, 6.391], [1.99, 3.753, 9.166], [5.468, 6.791, 4.674], [5.288, 9.042, 6.562], [6.209, 0.963, 1.807], [7.48, 1.16, 4.225], [2.932, 0.247, 5.979], [10.226, 6.537, 1.769], [5.748, 5.456, 2.142], [3.405, 5.025, 4.108], [7.752, 3.468, 0.652], [10.598, 5.15, 9.633], [0.97, 9.434, 3.042], [7.504, 7.224, 0.273], [9.664, 5.512, 6.928], [6.742, 9.429, 8.764], [8.041, 9.88, 0.507], [9.328, 8.196, 6.041], [6.78, 7.117, 7.457], [4.948, 4.547, 10.11], [7.844, 4.372, 8.519], [4.969, 2.539, 3.645], [6.438, 1.889, 9.486], [2.798, 9.874, 0.312], [9.016, 2.715, 5.815], [3.968, 1.957, 0.123], [0.829, 3.764, 4.494], [3.49, 6.976, 2.26], [9.31, 2.063, 9.291], [10.22, 8.569, 9.606], [3.219, 0.723, 8.575], [1.503, 4.125, 0.954], [2.244, 6.333, 10.218]], "Si": [[5.847, 8.362, 7.952], [1.43, 4.912, 10.204], [7.182, 8.61, 1.117], [7.758, 1.589, 5.808], [2.181, 0.822, 7.34]]}}, "run_times": ["a learned potential's quench at 7 K/ps in LAMMPS, 4 melts to a run, 4 runs (400 atoms): 2,825 to 2,865 s each on 4 vCPUs (AMD EPYC).", "a learned potential's quench of 6 small cells in LAMMPS (80 atoms): 199 s on 4 vCPUs (AMD EPYC).", "r²SCAN relaxation, 6 runs (80 atoms): 41 to 93 s each on 16 vCPUs (Intel Xeon).", "r²SCAN single point, 6 runs (80 atoms): 11 to 22 s each on 16 vCPUs (AMD EPYC, Intel Xeon).", "HSE06 single point, 6 runs (80 atoms): 14 to 39 s each on 16 vCPUs (AMD EPYC, Intel Xeon)."]}